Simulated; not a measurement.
{"step": "Ni(CH2CHCH2)(CH2CCH2)* → Ni(CH2CHCH2)* + CH2CCH2*", "face": "NiSi₂(111)", "method": "r²SCAN+rVV10 single points in two plane-wave PAW programs, our DFT code and VASP 6.6.1 (at 600 eV, mostly on its GW or hard potentials, with real-space projectors and from a rough start in RPBE), on a saddle and the minima on its two sides, as rev-vdW-DF2 made them from a learned potential's path. They share the slab of 108 atoms, the k-mesh and the smearing. Both values are without spin, so that they can be compared. rev-vdW-DF2 found no moment at the saddle, though r²SCAN may have a lower, magnetic state. The minima needn't be the lowest states of the reactants and products, and a star marks what is adsorbed. This tests the programs, and says nothing of the functional's own error.", "bonded": {"before": "Ni to 1 Ni and 3 Si; C to 1 Si (×2)", "top": "Ni to 1 Ni and 3 Si; C to 1 Si (×3)", "after": "Ni to 3 Ni and 4 Si; C to 1 Si (×4)"}, "top_above_the_minimum_before_it_eV": {"our DFT code": 0.028, "VASP": 0.025, "difference": "0.003 eV, of values near zero"}, "top_above_the_minimum_after_it_eV": {"our DFT code": 1.098, "VASP": 1.101, "difference": "0.003 eV, 0.3% of their mean size"}, "run_times": ["r²SCAN+rVV10 single point on a slab in our DFT code, with a search for lower electronic states, 3 runs (124 atoms): 140 to 187 s each on 16 vCPUs (AMD EPYC)."]}